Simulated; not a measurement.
{"property": "segregation of a dopant, solute or vacancy to a planar fault", "host": "SiC", "host_structure": "zinc-blende", "fault": "extrinsic stacking fault on (1 1 1)", "guest": "Hf on a site of Si, neutral", "series": ["Guests on sites of Si at the extrinsic stacking fault on (1 1 1) in zinc-blende SiC"], "definition": "A segregation energy is that of the cell with the guest at a site, less that with it at the reference, 11.6 Å from the fault's middle. A negative one means that the fault binds the guest. The record is for this charge alone, which needn't be the stable one.", "method": "r²SCAN, with plane waves and PAW, in a fixed periodic cell of 240 sites, in which the faults lie 25 Å apart and the guest 10.7 Å from its images. The learned potential PET-MAD, which knows no charge, relaxed 24 starts, with the guest or its neighbours pushed off each site. r²SCAN relaxed every atom, from each ideal site, shaken and without symmetry. The plane waves faded out smoothly about a cutoff of 390 eV, with Gaussian smearing of 0.01 eV, and energies are taken to zero width. The k-mesh was 2×2×1, shifted off Γ. The DFT code's search for lower electronic states ran on each final structure, and included magnetic ones. HSE06 and PBEsol repeated the main sites as single points on r²SCAN's structures, at 390 and 390 eV. The structures were scaled by 1.000 for PBEsol, which brings the pure host to that functional's own volume. There is no spin–orbit coupling, and no vibration or temperature. Neighbours are listed out to 2.30 Å, or to 1.22 times the nearest one's distance if that is more.", "known_errors": "No segregation energy has been checked against a measurement. Wider or longer cells moved ten guests' energies by 0.003 eV (3%) on average, and at most by 0.019. A search with about three times the starts, and harder shakes, changed one of 32 cases drawn at random by over 0.01 eV: an interstitial H, by 0.08. None of those guests had a lone pair.", "segregation_energy_on_the_site_nearest_the_fault's_middle_eV": {"r2SCAN": -0.194, "HSE06": -0.207, "PBEsol": -0.15}, "agreement": "The methods agree on the sign. They span 0.057, or 31% of their mean size.", "sites": [{"height_ang": -0.95, "segregation_energy_eV": {"r2SCAN": -0.194, "HSE06": -0.207, "PBEsol": -0.15}, "r2SCAN": {"without_the_guest": {"stacking": "cubic", "neighbours_ang": "4 C at 1.885", "bader_charge_e": 2.9}, "neighbours_ang": "3 C at 2.092, 1 C at 2.111", "move_off_the_site_ang": 0.07, "bader_charge_e": 2.1, "gap_on_a_mesh_that_misses_the_band_edges_eV": 2.24}}, {"height_ang": 1.57, "segregation_energy_eV": {"r2SCAN": 0.032, "HSE06": 0.021, "PBEsol": 0.054}, "r2SCAN": {"without_the_guest": {"stacking": "hexagonal", "neighbours_ang": "3 C at 1.888, 1 C at 1.893", "bader_charge_e": 2.88}, "neighbours_ang": "4 C at 2.089", "move_off_the_site_ang": 0.0, "bader_charge_e": 2.08, "gap_on_a_mesh_that_misses_the_band_edges_eV": 2.27}}, {"height_ang": -3.47, "segregation_energy_eV": {"r2SCAN": 0.023}, "r2SCAN": {"without_the_guest": {"stacking": "hexagonal", "neighbours_ang": "3 C at 1.888, 1 C at 1.893", "bader_charge_e": 2.88}, "neighbours_ang": "4 C at 2.088", "move_off_the_site_ang": 0.0, "bader_charge_e": 2.08, "gap_on_a_mesh_that_misses_the_band_edges_eV": 2.23}}, {"height_ang": 4.09, "segregation_energy_eV": {"r2SCAN": -0.185}, "r2SCAN": {"without_the_guest": {"stacking": "cubic", "neighbours_ang": "4 C at 1.885", "bader_charge_e": 2.9}, "neighbours_ang": "3 C at 2.092, 1 C at 2.112", "move_off_the_site_ang": 0.07, "bader_charge_e": 2.1, "gap_on_a_mesh_that_misses_the_band_edges_eV": 2.26}}, {"height_ang": -11.01, "segregation_energy_eV": {"r2SCAN": 0.0}, "r2SCAN": {"without_the_guest": {"stacking": "cubic", "neighbours_ang": "4 C at 1.886", "bader_charge_e": 2.89}, "neighbours_ang": "3 C at 2.087, 1 C at 2.092", "move_off_the_site_ang": 0.0, "bader_charge_e": 2.07, "gap_on_a_mesh_that_misses_the_band_edges_eV": 2.22}}, {"height_ang": 11.64, "role": "the reference", "stands_at_eV": 0.0, "r2SCAN": {"without_the_guest": {"stacking": "cubic", "neighbours_ang": "4 C at 1.886", "bader_charge_e": 2.89}, "neighbours_ang": "3 C at 2.087, 1 C at 2.092", "move_off_the_site_ang": 0.0, "bader_charge_e": 2.07, "gap_on_a_mesh_that_misses_the_band_edges_eV": 2.22}}], "change_in_the_fault's_energy_for_each_percent_of_those_sites_mJ_per_m2": {"about": "It's an estimate for dilute guests spread at random, with no segregation. One part sums the energies on the 4 atomic planes of Si nearest the fault, and is uncertain by about 0.4, from the reference alone. The other is from the fault's own stress, as each per cent changes the lattice by +0.164%, taken as alike along all axes.", "r2SCAN": -4.4, "its_parts": {"from_the_sites": -6.3, "from_the_lattice": 1.9}}, "relaxation_volume_at_the_reference_from_the_cell's_pressure_r2SCAN_ang3": 10.2, "clean_fault_r2SCAN": {"energy_mJ_per_m2": -1.5, "expansion_along_the_normal_ang": 0.015, "volume_for_each_site_ang3": 10.34}, "perfect_crystal_r2SCAN": {"space_group": "F-43m (216)", "unstrained_cell_to_which_the_indices_refer": {"a_ang": 4.356, "b_ang": 4.356, "c_ang": 4.356, "alpha": 90.0, "beta": 90.0, "gamma": 90.0}, "bulk_modulus_at_fixed_shape_and_sites_GPa": 227, "unstrained_gap_eV": 1.72}, "structures_r2SCAN": {"about": "The atoms are those nearest the guest, in Å from it, with z along the fault's normal.", "cell_ang": [[9.241, -5.336, 0.0], [0.0, 10.671, 0.0], [0.0, 0.0, 25.167]], "at_a_height_of_-0.95_ang": ["Hf 0.000 0.000 0.000", "C -1.727 -0.997 -0.634", "C 1.727 -0.997 -0.634", "C 0.000 1.994 -0.634", "C 0.000 0.000 2.111", "C 0.000 0.000 -3.038", "Si -1.585 -0.915 -2.479", "Si 1.586 -0.915 -2.479", "Si 0.000 1.831 -2.479", "Si 1.554 2.715 0.060", "Si 3.128 -0.011 0.060", "Si -1.574 -2.703 0.060", "Si 1.574 -2.703 0.060", "Si -3.128 -0.011 0.060", "Si -1.554 2.715 0.060", "Si 1.551 0.896 2.617", "Si 0.000 -1.791 2.617", "Si -1.551 0.896 2.617"], "at_the_reference": ["Hf 0.000 0.000 0.000", "C 1.702 0.983 -0.703", "C 0.000 -1.965 -0.703", "C -1.702 0.983 -0.703", "C 0.000 0.000 2.092", "Si 1.570 2.698 -0.011", "Si 3.122 0.010 -0.011", "Si -1.552 -2.709 -0.011", "Si 1.552 -2.709 -0.011", "Si -3.122 0.010 -0.011", "Si -1.570 2.699 -0.011", "Si -1.555 -0.898 2.559", "Si 1.555 -0.898 2.559", "Si 0.000 1.796 2.559", "Si 1.570 0.906 -2.556", "Si 0.000 -1.813 -2.556", "Si -1.570 0.906 -2.556"]}, "run_times": ["r²SCAN relaxation of the perfect crystal, in the DFT code (2 atoms): 8 s on 8 vCPUs (AMD EPYC).", "r²SCAN relaxation of a fault, with single points of it and of the perfect crystal, in the DFT code (20 atoms): 52 s on 16 vCPUs (Intel Xeon 6975P-C).", "a search of a guest's sites and forms on the learned potential PET-MAD (240 atoms): 173 s on 16 vCPUs (AMD EPYC).", "r²SCAN runs of the wide cell without a guest, in the DFT code, 2 runs (240 atoms): 17 to 117 s each on 16 vCPUs (AMD EPYC 9755).", "r²SCAN relaxation and single point of a guest at one site, in the DFT code, 6 runs (240 atoms): 188 to 496 s each on 16 vCPUs (AMD EPYC, Intel Xeon).", "HSE06 single points on r²SCAN's structures, in the DFT code (240 atoms): 1,378 s on 32 vCPUs (AMD EPYC 9755).", "PBEsol search for the perfect crystal's volume, in the DFT code (2 atoms): 3 s on 8 vCPUs (AMD EPYC).", "PBEsol single points on r²SCAN's structures, in the DFT code, 3 runs (240 atoms): 76 to 91 s each on 16 vCPUs (Intel Xeon 6975P-C)."]}